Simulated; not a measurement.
{"formula": "Gd5O4(TeO3)2Br3", "space_group": "C2/m", "property": "Bader charges", "method": {"name": "r²SCAN, with Bader's analysis of the density", "program": "our DFT code", "known_error": "In our tests on over 100 crystals, our DFT code's and VASP's mean charges of an element differed by 0.01 e in the median, and by about 0.3 e at most, in perchlorates, where our DFT code's match a calculation with all the electrons."}, "notes": ["Sites are numbered by element in the order of the structure's list, and are given only where an element's atoms differ by 0.05 e or more.", "A Bader charge is not an oxidation state: in a salt it's usually smaller, and in an alloy it also counts how the atoms share the space.", "Our own script averages the atoms' charges, and gives any maximum of the density on a bond between two like atoms of a non-metal or metalloid to those atoms.", "The values leave out spin–orbit coupling.", "The remaining notes are on the crystal's structure and ground state.", "The gap in r²SCAN is typically 20 to 30% too narrow, by our tests.", "r²SCAN can choose the wrong magnetic order, or give one to a crystal that really has none."], "caution": "The crystal's structure or ground state is in some doubt; see the notes after the results.", "structure": {"cell": {"a": 12.487, "b": 5.581, "c": 10.329, "beta": 92.01}, "sites": [["Gd", "2a", 0, 0, 0], ["Gd", "4i", 0.293, 0, 0.0988], ["Gd", "4i", 0.3942, 0, 0.7804], ["Te", "4i", 0.0797, 0, 0.6823], ["Br", "2d", 0, 0.5, 0.5], ["Br", "4i", 0.1782, 0, 0.3574], ["O", "4i", 0.2212, 0, 0.7371], ["O", "8j", 0.0462, 0.2437, 0.8038], ["O", "8j", 0.1468, 0.2521, 0.0554]], "relaxed_in": "r²SCAN", "starting_structure": "a guess, made by putting other elements into another crystal's structure, and relaxing or resizing it with learned potentials"}, "values": {"mean_charges_e": {"Gd": 2.17, "Te": 2.33, "Br": -0.73, "O": -1.33}, "charges_of_unlike_sites_e": {"Gd1": 2.21, "Gd2": 2.16, "Gd3": 2.16, "O1": -1.29, "O2": -1.32, "O3": -1.37}, "mean_basin_volumes_Å3": {"Gd": 15.0, "Te": 18.7, "Br": 35.5, "O": 14.1}}, "ground_state": {"method": "r²SCAN", "program": "our DFT code", "energy_above_hull_meV_per_atom": 0, "magnetic_order": "antiferromagnetic", "kind_of_order_is_decided_in_this_method": false}, "notes_on_the_results": {"notes": ["The remaining notes are on the crystal's structure and ground state.", "The magnetic order is undecided, since the lowest states are too close to rank with confidence."]}, "run_times": {"this_property": ["Our DFT code, r²SCAN single point with Bader charges (40 atoms, 60 k-points, spin-polarised): 3.9 min on 16 vCPUs (Intel Xeon)."]}}